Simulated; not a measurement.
{"series": "Adsorption of NHx on bare CoSi₂(111), ending in a Si–Co–Si trilayer", "what_changes": "the number of H", "about": "These values are gathered from the members' own records, and the series may have further members that aren't given here. A pair of members is compared in the methods that have both. The methods disagree on it if two put it in opposite orders, each by more than any stated margin, and it's otherwise too close to tell if one is within that margin. Signs are counted likewise. A percentage is null where the mean size is within the margin. Agreement between methods doesn't show that they're right.", "quantities": [{"quantity": "adsorption energy, in eV", "methods_and_checks": ["Plane-wave PAW DFT, with one adsorbate in a periodic slab's cell. A learned potential proposed the poses, r²SCAN+rVV10 relaxed the best, and the other functionals took its lowest structure, which they relaxed again on metals and left as it was elsewhere, so another form may be lower in them. Each value is for the lowest structure found in which the adsorbate stays whole, counted from the clean slab and the free adsorbate, and is negative for binding. A member that reacted in every start, or in effect in its lowest structure, is missing. Reactions weren't searched for and no barrier was calculated, so a member with no remark on a lower product may be only metastable too. Members can also differ in their cell, as each one's coverage shows, and unlike surfaces in their slab's thickness and in how fully they're ended."], "members": [{"member": "N", "note": "0.9 per nm²; N bonded to the surface's Si at 1.79 Å, with 3 Co–Si bonds of the slab opened; its class is unchecked against measurements", "r²SCAN+rVV10": -5.41, "rev-vdW-DF2": -5.56, "vdW-DF2": -4.94, "RPBE": -4.98}, {"member": "NH", "note": "0.9 per nm²; N bonded to the surface's Si at 1.95 Å, with 3 Co–Si bonds of the slab opened; its class is unchecked against measurements", "r²SCAN+rVV10": -4.84, "rev-vdW-DF2": -4.81, "vdW-DF2": -3.63, "RPBE": -4.23}, {"member": "NH2", "note": "0.9 per nm²; N bonded to the surface's Si at 1.77 Å; its class is unchecked against measurements", "r²SCAN+rVV10": -3.67, "rev-vdW-DF2": -3.58, "vdW-DF2": -2.91, "RPBE": -3.05}, {"member": "NH3", "note": "0.9 per nm²; N bonded to the surface's Si at 1.95 Å; its class is unchecked against measurements", "r²SCAN+rVV10": -1.19, "rev-vdW-DF2": -0.97, "vdW-DF2": -0.53, "RPBE": -0.6}], "agreement": {"margin": 0.05, "all methods": {"on_each_member's_sign": {"agree": 4, "disagree": 0}, "on_each_pair's_order": {"agree": 6, "disagree": 0}}, "rev-vdW-DF2 against r²SCAN+rVV10": {"on_each_member's_sign": {"agree": 4, "disagree": 0}, "on_each_pair's_order": {"agree": 6, "disagree": 0}, "mean_difference": 0.0475, "mean_absolute_difference_as_percent_of_the_mean_size": 3.2, "mean_absolute_difference_in_changes_between_members_as_percent_of_their_mean_size": 8.5}, "vdW-DF2 against r²SCAN+rVV10": {"on_each_member's_sign": {"agree": 4, "disagree": 0}, "on_each_pair's_order": {"agree": 6, "disagree": 0}, "mean_difference": 0.775, "mean_absolute_difference_as_percent_of_the_mean_size": 20.5, "mean_absolute_difference_in_changes_between_members_as_percent_of_their_mean_size": 16.8}, "RPBE against r²SCAN+rVV10": {"on_each_member's_sign": {"agree": 4, "disagree": 0}, "on_each_pair's_order": {"agree": 6, "disagree": 0}, "mean_difference": 0.562, "mean_absolute_difference_as_percent_of_the_mean_size": 14.9, "mean_absolute_difference_in_changes_between_members_as_percent_of_their_mean_size": 4.3}}}]}